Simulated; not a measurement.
{"formula": "MgPt7As2", "space_group": "I4/mmm", "property": "Bader charges", "method": {"name": "r²SCAN, with Bader's analysis of the density", "program": "our DFT code", "known_error": "In our tests on over 100 crystals, our DFT code's and VASP's mean charges of an element differed by 0.01 e in the median, and by about 0.3 e at most, in perchlorates, where our DFT code's match a calculation with all the electrons."}, "notes": ["Sites are numbered by element in the order of the structure's list, and are given only where an element's atoms differ by 0.05 e or more.", "A Bader charge is not an oxidation state: in a salt it's usually smaller, and in an alloy it also counts how the atoms share the space.", "Our own script averages the atoms' charges, and gives any maximum of the density on a bond between two like atoms of a non-metal or metalloid to those atoms.", "Electrons between the atoms, as in an electride, count as an atom's unless the density has a maximum there.", "The values leave out spin–orbit coupling."], "structure": {"cell": {"a": 3.944, "c": 20.923}, "sites": [["Mg", "2a", 0, 0, 0], ["Pt", "2b", 0, 0, 0.5], ["Pt", "4d", 0, 0.5, 0.25], ["Pt", "8g", 0, 0.5, 0.0956], ["As", "4e", 0, 0, 0.3298]], "relaxed_in": "r²SCAN", "starting_structure": "a guess, made by putting other elements into a known structure and scaling its cell"}, "values": {"mean_charges_e": {"Mg": 1.67, "Pt": -0.37, "As": 0.46}, "charges_of_unlike_sites_e": {"Pt1": -0.58, "Pt2": -0.21, "Pt3": -0.4}, "mean_basin_volumes_Å3": {"Mg": 5.0, "Pt": 18.8, "As": 13.1}}, "ground_state": {"method": "r²SCAN", "program": "our DFT code", "energy_above_hull_meV_per_atom": 53, "magnetic_order": "none"}, "run_times": {"this_property": ["Our DFT code, r²SCAN single point with Bader charges (10 atoms, 675 k-points): 26 s on 4 vCPUs (AMD EPYC)."]}}